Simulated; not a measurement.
{"material": "Fd-3m Bi₂Ru₂O₇(100) on Pbca HfO₂(010)", "family": "metals on semiconductors and insulators", "design": {"substrate": "HfO2 Pbca", "film": "Bi2Ru2O7", "fit": 1}, "method": "One abrupt interface between two stoichiometric slabs in vacuum, at 0 K, with the film strained to the substrate. Indices are on the axes of each space group's standard setting. Each crystal was relaxed beforehand in r²SCAN+rVV10 in VASP. The learned potential PET-MAD ranked its faces and endings, and with D3 chose the arrangement, and but for magnetic metals and some other magnets set the film's thinning and inner displacements and each slab's far face, which DFT holds as they are. r²SCAN+rVV10 in our DFT code (PAW, 480 eV, dipole correction) relaxed up to 6 Å on each side of the interface, and the same atoms of each slab alone, for up to three pairs of endings. The values are those of the pair with the highest work of separation less the cost of its two cuts, which is the potential's less what the bare slabs gain in DFT. That pair's bare film is then compared, by its shape, with a table, made once beforehand, of the substrates that this library's calculations relaxed for the same cut of its face. Here the most like of them lies clearly above the lowest in a cell that tiles this one, of those with no more paired anions. So the film is also started from that lowest slab, strained to fit, and relaxed and run in the same way as the search's. It ends 0.22 J/m² lower, so the work of separation, the film's bare levels and the dipole are that film's. Band edges are those of the unstrained bulk crystals in HSE06, plus any spin–orbit shift, lined up by the atoms' potentials in each slab's middle, and followed to the interface along any field there. The spin–orbit shifts of HfO₂ are from r²SCAN in VASP.", "check_against_measurements": {"summary": "The barriers were compared with published measurements on 249 pairs, whatever face was measured and with a pair's two barriers related by its measured gap, and were 0.45 eV off for electrons and 0.53 for holes (root mean square), with the largest misses on wide gaps. Their differences between two substrates under one metal beat predicting none, though for electrons only narrowly without the gaps of over 5 eV, but those between two metals on one substrate didn't: they were 0.44 eV off against 0.38, though 70% of those measured at 0.2 eV or more had the right sign. The works were compared with those of 62 pairs, mostly from liquid drops on ceramics or glass and then raised by 28% (the median by which the solid metals' calculated surface energies exceed their liquids' measured surface tensions), and were 0.76 J/m² too high on average, most of all on nitrides, SiC and diamond, and their differences were worse than predicting none (1.04 against 0.54 J/m²). The dipole is unchecked. Where two metals' barriers were calculated to differ by 0.65 eV or more, the measured difference was typically a third of that, so a ranking of metals is the calculation's, and may not hold in real contacts. The 25 electron barriers that were calculated at 0.6 eV or less, with 1.5 eV or more for holes, were 0.5 eV too low on average. About a fifth of the library was added after this comparison: most of its magnets, ordered alloys and semimetals, every crystal of over 24 atoms, and those with Pr, Nd or a noble gas. Eleven electron barriers with those metals, seven of them Cr's, were then 0.77 eV off, or 0.43 without Cr on BN, which was 2.2 eV too low. Three more were stopped unfinished.", "properties": {"electron barrier": {"bar": "missed, with an error in a change of substrate of 0.63 eV, against a bar of 0.40 and 1.31 for predicting no change", "least_change_taken_as_resolved": "0.65 eV"}, "hole barrier": {"bar": "missed, with an error in a change of substrate of 0.80 eV, against a bar of 0.40 and 1.71 for predicting no change", "least_change_taken_as_resolved": "0.8 eV"}}, "failed": {"a barrier's change between two metals on one substrate": "an error of 0.44 eV, against a bar of 0.40 and 0.38 for predicting no change", "work of separation": "an error in a change of 1.04 J/m², against a bar of 0.45 and 0.54 for predicting no change"}}, "known_limit": "Against measurements of liquid metals on crystals with a gap, this method's works of separation did worse than predicting no change. They are those of ideal, clean faces, and can be many times the measured ones, above all on diamond, SiC and nitrides.", "warnings": ["Nothing tests how far the two crystals would react in time, or whether this interface could be grown. Other faces, endings or oxygen contents can give very different values."], "caution": "Some of these results are doubtful; see the notes after them.", "substrate": {"formula": "HfO2", "space_group": "Pbca", "lattice_lengths_A": [5.037, 9.968, 5.214], "face": "(010)", "cells_in_the_ending": 1, "outer_planes_before_relaxing": "O₂, Hf₂ at 0.9 Å, O₂ at 1.8 Å, O₂ at 2.3 Å", "on_the_relaxed_bare_face": "each element's outermost atom lies at a depth of 0.0 Å for O and 1.0 Å for Hf", "hse06_gap_eV": 5.99, "r2scan_rvv10_gap_without_spin_orbit_coupling_eV": 4.88, "spin_orbit_coupling_included": true, "bare_ionisation_energy_eV": null, "bare_electron_affinity_eV": null}, "film": {"formula": "Bi2Ru2O7", "space_group": "Fd-3m", "lattice_lengths_A": [10.266, 10.266, 10.266], "face": "(100)", "cells_in_the_ending": 1, "outer_planes_before_relaxing": "BiRu, O at 0.8 Å, O₅ at 1.3 Å, O at 1.8 Å (the cut goes through a plane of Bi₂Ru₂, and leaves it partly filled, with BiRu)", "on_the_relaxed_bare_face": "each element's outermost atom lies at a depth of 0.0 Å for O, 0.8 Å for Bi and 1.4 Å for Ru", "note": "The lattice lengths are the unstrained crystal's, and the bare levels the strained film's.", "bare_work_function_eV": 4.89}, "fit": "1 cell of Bi₂Ru₂O₇(100) on 2 of HfO₂(010), with [01-1] along [10-1], in 52.5 Å² and 151 atoms; the film is strained by +1.6% and −1.9% in the plane and +0.7% along its normal", "values": {"electron_barrier_eV": 2.52, "hole_barrier_eV": 3.47, "work_of_separation_J_per_m2": 1.5, "shortest_distance_across_A": 2.03, "interface_dipole_eV": null}, "standard_errors": {}, "definitions": {"electron_barrier_eV": "The substrate's conduction edge less the Fermi level.", "hole_barrier_eV": "The Fermi level less the substrate's valence edge.", "work_of_separation_J_per_m2": "The energy to part the interface into two relaxed slabs, with the film still strained.", "shortest_distance_across_A": "The shortest distance between an atom of the substrate and one of the film.", "interface_dipole_eV": "How far joining raises the film's levels against the substrate's, from where a common vacuum level puts them."}, "search": ["the learned potential PET-MAD, with D3's dispersion, relaxed 32 placings, and has a work of separation of 1.78 J/m² for this one, against its own bare slabs", "HfO₂ ends, before relaxing and in one cell of its face, in O₂, Hf₂ at 0.9 Å, O₂ at 1.8 Å, O₂ at 2.3 Å", "Bi₂Ru₂O₇ ends, before relaxing and in one cell of its face, in BiRu, O at 0.8 Å, O₅ at 1.3 Å, O at 1.8 Å (the cut goes through a plane of Bi₂Ru₂, and leaves it partly filled, with BiRu)"], "other_endings": [], "bonding": "shortest distance across 2.03 Å (Ru–O, the film's atom first); contacts within 1.17 times their covalent radii and 0.7 Å of both atoms' shortest: Ru–O 3.8 per nm² at 2.03–2.10 Å, O–Hf 3.8 per nm² at 2.05–2.10 Å, Bi–O 1.9 per nm² at 2.46 Å", "structure": {"cell_A": [[5.037, 5.214, 0.0], [-5.037, 5.214, 0.0], [0.0, 0.0, 48.0]], "symbols": "O O Hf Hf O O O O Hf Hf O O O O Hf Hf O O O O Hf Hf O O O O Hf Hf O O O O Hf Hf O O O O Hf Hf O O O O Hf Hf O O O O Hf Hf O O O O Hf Hf O O O O Hf Hf O O O O Hf Hf O O O O Hf Hf O O O O Hf Hf O O O O Hf Hf O O O O Hf Hf O O Bi Ru O O O O O O O Bi Bi Ru Ru O O O O O O O Bi Bi Ru Ru O O O O O O O Bi Bi Ru Ru O O O O O O O Bi Bi Ru Ru O O O O O O O Bi Ru", "substrate_atoms": 96, "positions_from_the_learned_potential_A": [[-0.46, 9.62, 7.42], [2.06, 3.42, 7.41], [-1.35, 8.16, 8.42], [1.17, 4.88, 8.42], [-2.55, 6.41, 9.23], [-0.03, 1.41, 9.23], [2.56, 3.92, 9.84], [0.04, 9.11, 9.84], [1.27, 2.38, 10.68], [-1.25, 5.45, 10.68], [0.63, 0.66, 11.62], [-1.88, 7.16, 11.62], [3.17, 4.57, 12.44], [0.65, 3.25, 12.44], [-1.23, 8.0, 13.38], [1.29, 5.03, 13.38], [-0.01, 6.46, 14.29], [-2.53, 6.58, 14.29], [0.01, 3.97, 14.76], [2.53, 3.85, 14.76], [1.23, 2.42, 15.67], [-1.29, 5.4, 15.67], [-3.18, 5.86, 16.61], [-0.66, 7.18, 16.61], [4.37, 4.57, 17.43], [1.86, 3.25, 17.43], [-1.29, 8.0, 18.36], [1.23, 5.03, 18.36], [-2.51, 6.46, 19.28], [0.01, 1.36, 19.28], [2.51, 3.97, 19.74], [-0.01, 9.06, 19.74], [1.29, 2.42, 20.66], [-1.23, 5.4, 20.66], [-4.37, 5.85, 21.59], [-1.88, 7.17, 21.63], [3.17, 4.56, 22.46], [0.62, 3.28, 22.42], [-1.19, 7.96, 23.37], [1.24, 5.02, 23.36], [0.02, 6.45, 24.33], [-2.51, 6.49, 24.29], [0.01, 3.94, 24.85], [2.52, 3.78, 24.8], [1.18, 2.28, 25.45], [-1.18, 5.54, 25.92], [-2.85, 6.4, 26.86], [-0.44, 7.2, 26.69], [-0.46, 4.41, 7.42], [-2.98, 3.42, 7.41], [-1.35, 2.94, 8.42], [-3.86, 4.88, 8.42], [2.49, 6.41, 9.23], [-0.03, 6.62, 9.23], [-2.48, 3.92, 9.84], [0.04, 3.9, 9.84], [1.27, 7.59, 10.68], [3.79, 5.45, 10.68], [0.63, 5.87, 11.62], [3.15, 7.16, 11.62], [-1.86, 4.57, 12.44], [0.65, 8.46, 12.44], [-1.23, 2.79, 13.38], [-3.75, 5.03, 13.38], [-0.01, 1.24, 14.29], [2.51, 6.58, 14.29], [0.01, 9.19, 14.76], [-2.51, 3.85, 14.76], [1.23, 7.64, 15.67], [3.75, 5.4, 15.67], [1.86, 5.86, 16.61], [-0.66, 1.96, 16.61], [-0.66, 4.57, 17.43], [1.86, 8.47, 17.43], [-1.29, 2.79, 18.36], [-3.81, 5.03, 18.36], [2.53, 6.46, 19.28], [0.01, 6.58, 19.28], [-2.53, 3.97, 19.74], [-0.01, 3.85, 19.74], [1.29, 7.64, 20.66], [3.81, 5.4, 20.66], [0.63, 5.87, 21.63], [-1.88, 1.96, 21.61], [-1.89, 4.57, 22.38], [0.65, 8.45, 22.42], [-1.28, 2.86, 23.34], [-3.73, 4.98, 23.34], [-0.02, 1.28, 24.13], [2.51, 6.58, 24.22], [0.01, 9.22, 24.77], [-2.5, 3.87, 24.76], [1.26, 7.67, 25.83], [3.67, 5.44, 25.42], [2.1, 5.95, 26.64], [-0.26, 1.32, 26.66], [-1.65, 3.95, 40.59], [3.96, 4.55, 40.37], [2.66, 3.23, 40.0], [-0.2, 5.36, 40.1], [0.2, 8.79, 39.55], [-0.1, 2.68, 39.53], [-2.88, 5.53, 39.56], [3.06, 5.86, 39.53], [-2.44, 3.14, 38.78], [-1.35, 6.85, 38.68], [1.13, 4.22, 38.6], [-1.25, 1.78, 38.12], [-3.77, 4.37, 38.13], [0.03, 0.49, 37.38], [2.53, 2.96, 37.2], [-2.5, 5.26, 36.92], [2.57, 6.29, 36.87], [0.5, 8.37, 36.83], [-0.37, 3.08, 36.92], [0.0, 5.67, 36.3], [3.79, 4.23, 35.67], [1.3, 1.74, 35.78], [-1.22, 4.4, 35.65], [1.24, 6.96, 35.68], [-2.5, 3.04, 34.88], [-0.01, 0.44, 34.39], [-0.01, 3.59, 34.37], [-0.06, 7.78, 34.43], [2.04, 5.7, 34.37], [-2.04, 5.65, 34.36], [2.55, 3.11, 33.89], [-1.44, 1.72, 33.06], [-3.77, 4.41, 32.94], [-1.28, 6.97, 33.16], [1.23, 4.31, 33.1], [0.07, 5.77, 32.34], [2.18, 7.91, 31.37], [2.64, 5.14, 32.03], [-2.61, 6.26, 32.04], [0.61, 3.08, 31.76], [-0.49, 8.4, 31.84], [-0.03, 0.52, 31.5], [-1.86, 3.46, 28.96], [0.58, 6.81, 30.54], [3.64, 4.45, 30.59], [1.34, 1.74, 30.69], [2.65, 2.97, 29.86], [-0.49, 4.55, 27.66], [-0.37, 9.83, 29.09], [0.4, 2.17, 28.99], [-2.81, 5.37, 29.52], [2.17, 5.51, 29.52], [-3.32, 3.76, 27.39], [1.69, 4.05, 28.08], [-4.18, 5.6, 28.13]], "relaxed_positions_A": [[-0.46, 9.62, 7.42], [2.06, 3.42, 7.41], [-1.35, 8.16, 8.42], [1.17, 4.88, 8.42], [-2.55, 6.41, 9.23], [-0.03, 1.41, 9.23], [2.56, 3.92, 9.84], [0.04, 9.11, 9.84], [1.27, 2.38, 10.68], [-1.25, 5.45, 10.68], [0.63, 0.66, 11.62], [-1.88, 7.16, 11.62], [3.17, 4.57, 12.44], [0.65, 3.25, 12.44], [-1.23, 8.0, 13.38], [1.29, 5.03, 13.38], [-0.01, 6.46, 14.29], [-2.53, 6.58, 14.29], [0.01, 3.97, 14.76], [2.53, 3.85, 14.76], [1.23, 2.42, 15.67], [-1.29, 5.4, 15.67], [-3.18, 5.86, 16.61], [-0.66, 7.18, 16.61], [4.37, 4.57, 17.43], [1.86, 3.25, 17.43], [-1.29, 8.0, 18.36], [1.23, 5.03, 18.36], [-2.51, 6.46, 19.28], [0.01, 1.36, 19.28], [2.51, 3.97, 19.74], [-0.01, 9.06, 19.74], [1.29, 2.42, 20.66], [-1.23, 5.4, 20.66], [-4.35, 5.84, 21.57], [-1.85, 7.18, 21.61], [3.19, 4.56, 22.45], [0.64, 3.27, 22.42], [-1.19, 7.96, 23.37], [1.24, 5.02, 23.36], [0.01, 6.44, 24.3], [-2.51, 6.5, 24.26], [0.0, 3.94, 24.83], [2.51, 3.77, 24.76], [1.19, 2.28, 25.45], [-1.18, 5.54, 25.92], [-2.88, 6.33, 26.81], [-0.49, 7.24, 26.63], [-0.46, 4.41, 7.42], [-2.98, 3.42, 7.41], [-1.35, 2.94, 8.42], [-3.86, 4.88, 8.42], [2.49, 6.41, 9.23], [-0.03, 6.62, 9.23], [-2.48, 3.92, 9.84], [0.04, 3.9, 9.84], [1.27, 7.59, 10.68], [3.79, 5.45, 10.68], [0.63, 5.87, 11.62], [3.15, 7.16, 11.62], [-1.86, 4.57, 12.44], [0.65, 8.46, 12.44], [-1.23, 2.79, 13.38], [-3.75, 5.03, 13.38], [-0.01, 1.24, 14.29], [2.51, 6.58, 14.29], [0.01, 9.19, 14.76], [-2.51, 3.85, 14.76], [1.23, 7.64, 15.67], [3.75, 5.4, 15.67], [1.86, 5.86, 16.61], [-0.66, 1.96, 16.61], [-0.66, 4.57, 17.43], [1.86, 8.47, 17.43], [-1.29, 2.79, 18.36], [-3.81, 5.03, 18.36], [2.53, 6.46, 19.28], [0.01, 6.58, 19.28], [-2.53, 3.97, 19.74], [-0.01, 3.85, 19.74], [1.29, 7.64, 20.66], [3.81, 5.4, 20.66], [0.65, 5.86, 21.6], [-1.86, 1.97, 21.58], [-1.87, 4.57, 22.38], [0.67, 8.44, 22.41], [-1.28, 2.86, 23.34], [-3.73, 4.98, 23.34], [-0.02, 1.28, 24.12], [2.51, 6.58, 24.2], [0.01, 9.22, 24.74], [-2.51, 3.87, 24.75], [1.26, 7.67, 25.84], [3.67, 5.44, 25.42], [2.06, 5.94, 26.59], [-0.31, 1.37, 26.63], [-1.65, 3.98, 40.57], [3.96, 4.58, 40.35], [2.66, 3.26, 39.98], [-0.2, 5.39, 40.08], [0.2, 8.82, 39.53], [-0.1, 2.72, 39.51], [-2.88, 5.56, 39.54], [3.06, 5.9, 39.51], [-2.45, 3.18, 38.76], [-1.36, 6.88, 38.66], [1.13, 4.26, 38.58], [-1.26, 1.81, 38.1], [-3.77, 4.4, 38.11], [0.03, 0.53, 37.36], [2.53, 3.0, 37.18], [-2.51, 5.29, 36.9], [2.56, 6.32, 36.85], [0.5, 8.41, 36.81], [-0.37, 3.11, 36.9], [0.0, 5.71, 36.28], [3.79, 4.26, 35.65], [1.3, 1.77, 35.76], [-1.22, 4.44, 35.63], [1.24, 6.99, 35.66], [-2.51, 3.07, 34.86], [-0.02, 0.47, 34.37], [-0.02, 3.62, 34.35], [-0.06, 7.81, 34.41], [2.04, 5.73, 34.35], [-2.04, 5.68, 34.34], [2.54, 3.14, 33.87], [-1.43, 1.77, 33.04], [-3.79, 4.4, 32.94], [-1.29, 7.0, 33.14], [1.23, 4.34, 33.1], [0.03, 5.74, 32.29], [2.15, 7.94, 31.37], [2.6, 5.2, 32.0], [-2.6, 6.34, 31.97], [0.57, 3.11, 31.74], [-0.49, 8.43, 31.84], [-0.05, 0.56, 31.46], [-1.86, 3.51, 29.0], [0.58, 6.78, 30.51], [3.63, 4.47, 30.61], [1.31, 1.77, 30.69], [2.59, 3.03, 29.87], [-0.47, 4.57, 27.65], [-0.38, 9.83, 29.09], [0.37, 2.15, 28.96], [-2.86, 5.4, 29.46], [2.19, 5.55, 29.47], [-3.31, 3.68, 27.43], [1.67, 4.02, 28.09], [-4.24, 5.57, 28.11]], "largest_force_eV_per_A": 0.07}, "notes_on_the_results": {"warnings": ["The joined cell has rearranged, moving an atom of O in Bi₂Ru₂O₇ by 2.0 Å, and another search could end elsewhere.", "Alone, the slab of Bi₂Ru₂O₇ has rearranged, moving an atom of O by 2.0 Å. Its bare levels are that slab's, and the work is measured against it.", "The joined cell is the search's own, and wasn't started again from the lower bare film, so it may not be the lowest. A lower one would have a higher work, and could have another line-up and dipole.", "The comparison with measurements had each search's own bare slabs and joined cell, so it doesn't test a work that is found this way."], "why_null": "Values of bare_ionisation_energy_eV, bare_electron_affinity_eV and interface_dipole_eV that aren't known to be sound are left out."}, "run_times": ["structure search with the learned potential PET-MAD and D3 (151 atoms): 439 s on 16 vCPUs (AMD EPYC).", "r²SCAN+rVV10 potentials and edges of a bulk crystal in our DFT code (24 atoms): 12 s on 16 vCPUs (Intel Xeon).", "HSE06 band edges of a bulk crystal in our DFT code (24 atoms): 25 s on 60 vCPUs (AMD EPYC).", "r²SCAN+rVV10 relaxation of a slab in our DFT code, 3 runs (55 to 151 atoms): 104 to 765 s each on 16 vCPUs (Intel Xeon).", "r²SCAN+rVV10 single point of a slab in our DFT code (151 atoms): 455 s on 60 vCPUs (AMD EPYC).", "r²SCAN+rVV10 single point of a slab in our DFT code, 2 runs (55 to 96 atoms): 76 to 316 s each on 16 vCPUs (Intel Xeon).", "r²SCAN+rVV10 relaxation of the film that starts from the table's slab in our DFT code (55 atoms): 270 s on 16 vCPUs (Intel Xeon).", "r²SCAN+rVV10 single point of the film that starts from the table's slab in our DFT code (55 atoms): 112 s on 16 vCPUs (Intel Xeon).", "HSE06 band edges of HfO₂, at listed points and over the zone, in our DFT code (24 atoms): 34 s on 16 vCPUs (AMD EPYC)."]}